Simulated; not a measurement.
{"material": "P4₂/mnm GeO₂(110) on R3c Ag₃AsSe₃(11-20)", "family": "junctions of semiconductors and insulators", "design": {"substrate": "Ag3AsSe3", "film": "GeO2", "fit": 1}, "method": "One abrupt interface between two stoichiometric slabs in vacuum, at 0 K, with the film strained to the substrate. Indices are on the axes of each space group's standard setting. Each crystal was relaxed beforehand in r²SCAN+rVV10 in VASP. The learned potential PET-MAD ranked its faces and endings, and with D3 chose the arrangement, and but for magnetic metals and some other magnets set the film's thinning and inner displacements and each slab's far face, which DFT holds as they are. r²SCAN+rVV10 in our DFT code (PAW, 480 eV, dipole correction) relaxed up to 6 Å on each side of the interface, and the same atoms of each slab alone, for up to three pairs of endings. The values are those of the pair with the highest work of separation less the cost of its two cuts, which is the potential's less what the bare slabs gain in DFT. Band edges are those of the unstrained bulk crystals in HSE06, plus any spin–orbit shift from r²SCAN in VASP, lined up by the atoms' potentials in each slab's middle, and followed to the interface along any field there.", "check_against_measurements": {"summary": "The valence offsets were compared with published measurements on 103 pairs, whatever face was measured, and the conduction offsets on 40, many of them derived from measured gaps. They were 0.91 and 0.93 eV off (root mean square). Half of the valence offsets were within 0.38 eV, but 19 missed by over 1 eV, and the worst by 3.9 eV. Sorted afterwards, those with a face that is said to be made neutral by a partly filled plane, or with a warning of a field, did no better than predicting no change, and those with a gap of over 6 eV were about 1.2 eV off. The work and the dipole are unchecked. About a fifth of the library was added after this comparison: most of its magnets, ordered alloys and semimetals, every crystal of over 24 atoms, and those with Pr, Nd or a noble gas.", "properties": {"valence offset": {"bar": "missed, with a mean error in a change of 0.92 eV, against a bar of 0.35 and 1.76 for predicting no change", "least_change_taken_as_resolved": "0.95 eV"}, "conduction offset": {"bar": "missed, with a mean error in a change of 0.70 eV, against a bar of 0.35 and 1.42 for predicting no change", "least_change_taken_as_resolved": "0.95 eV"}}}, "warnings": ["Nothing tests how far the two crystals would react in time, or whether this interface could be grown. Other faces, endings or oxygen contents can give very different values."], "caution": "Some of these results are doubtful; see the notes after them.", "substrate": {"formula": "Ag3AsSe3", "space_group": "R3c", "lattice_lengths_A": [11.353, 11.353, 8.671], "face": "(11-20)", "cells_in_the_ending": 1, "outer_planes_before_relaxing": "Ag, AgSe₂ at 0.6 Å, Ag at 1.3 Å, As₂Se at 2.4 Å", "on_the_relaxed_bare_face": "each element's outermost atom lies at a depth of 0.0 Å for Se, 0.7 Å for Ag and 2.0 Å for As", "hse06_gap_eV": 1.35, "r2scan_rvv10_gap_without_spin_orbit_coupling_eV": 0.9, "spin_orbit_coupling_included": true, "bare_ionisation_energy_eV": 5.14, "bare_electron_affinity_eV": 3.8}, "film": {"formula": "GeO2", "space_group": "P4_2/mnm", "lattice_lengths_A": [4.4, 4.4, 2.875], "face": "(110)", "cells_in_the_ending": 1, "outer_planes_before_relaxing": "O, Ge₂O₂ at 1.2 Å, O at 2.4 Å", "on_the_relaxed_bare_face": "each element's outermost atom lies at a depth of 0.0 Å for O and 1.1 Å for Ge", "note": "The lattice lengths are the unstrained crystal's, and the bare levels the strained film's.", "hse06_gap_eV": 3.75, "r2scan_rvv10_gap_without_spin_orbit_coupling_eV": 2.51, "spin_orbit_coupling_included": true, "bare_ionisation_energy_eV": 9.19, "bare_electron_affinity_eV": 5.44}, "fit": "3 cells of GeO₂(110) on 1 of Ag₃AsSe₃(11-20), with [1-1-1] along [1-10-1], in 56.8 Å² and 164 atoms; the film is strained by +4.7% and +1.2% in the plane and −0.3% along its normal", "values": {"valence_offset_eV": -3.21, "conduction_offset_eV": -0.8, "work_of_separation_J_per_m2": 0.5, "shortest_distance_across_A": 2.34, "interface_dipole_eV": 0.83, "alignment": "staggered (type II), with the lower conduction edge in GeO₂ and the higher valence edge in Ag₃AsSe₃"}, "standard_errors": {"valence_offset_eV": 0.2, "conduction_offset_eV": 0.2, "interface_dipole_eV": 0.2}, "definitions": {"valence_offset_eV": "The film's valence edge less the substrate's.", "conduction_offset_eV": "The film's conduction edge less the substrate's.", "work_of_separation_J_per_m2": "The energy to part the interface into two relaxed slabs, with the film still strained.", "shortest_distance_across_A": "The shortest distance between an atom of the substrate and one of the film.", "interface_dipole_eV": "How far joining raises the film's levels against the substrate's, from where a common vacuum level puts them.", "standard_errors": "Rough allowances for tied endings, a field in a slab, charge in r²SCAN's bands or a semimetal's gap on the k-mesh. They aren't statistical, and leave out the method's own error."}, "search": ["the learned potential PET-MAD, with D3's dispersion, relaxed 32 placings, and has a work of separation of 0.47 J/m² for this one", "Ag₃AsSe₃ ends, before relaxing and in one cell of its face, in Ag, AgSe₂ at 0.6 Å, Ag at 1.3 Å, As₂Se at 2.4 Å", "GeO₂ ends, before relaxing and in one cell of its face, in O, Ge₂O₂ at 1.2 Å, O at 2.4 Å"], "other_endings": [], "bonding": "shortest distance across 2.34 Å (O–Ag, the film's atom first); contacts within 1.17 times their covalent radii and 0.7 Å of both atoms' shortest: O–Ag 3.5 per nm² at 2.34–2.38 Å", "structure": {"cell_A": [[7.164, 0.0, 0.0], [3.498, 7.934, 0.0], [0.0, 0.0, 56.0]], "symbols": "Ag Ag Se Se Ag Se As As Se Ag Se Se Ag Ag Ag Ag Se Se Ag Se As As Se Ag Se Se Ag Ag Ag Ag Se Se Ag Se As As Se Ag Se Se Ag Ag Ag Ag Se Se Ag Se As As Se Ag Se Se Ag Ag O Ge Ge O O O O Ge Ge O O O O Ge Ge O O O O Ge Ge O O O O Ge Ge O O O O Ge Ge O O O O Ge Ge O O O O Ge Ge O O O O Ge Ge O O O O Ge Ge O O O O Ge Ge O O O O Ge Ge O O O O Ge Ge O O O O Ge Ge O O O O Ge Ge O O O O Ge Ge O O O O Ge Ge O O O O Ge Ge O O O", "substrate_atoms": 56, "positions_from_the_learned_potential_A": [[4.04, 6.66, 8.03], [0.71, 1.5, 8.35], [4.01, 4.01, 7.91], [2.59, 0.18, 7.34], [1.89, 3.82, 9.41], [8.77, 6.75, 9.27], [5.47, 4.71, 9.66], [3.81, 0.77, 9.34], [6.84, 2.76, 10.23], [3.54, 7.65, 10.77], [3.93, 4.34, 11.51], [2.56, 0.07, 11.36], [8.42, 5.85, 11.7], [1.86, 2.37, 12.3], [5.14, 2.39, 12.82], [5.19, 5.53, 13.34], [6.27, 0.18, 13.41], [7.72, 4.27, 13.59], [7.32, 7.74, 14.13], [3.59, 2.94, 15.14], [0.41, 0.92, 15.32], [2.16, 4.89, 15.32], [5.34, 6.9, 15.51], [5.58, 3.78, 16.51], [5.97, 0.31, 17.05], [8.02, 4.14, 17.24], [3.44, 1.56, 17.31], [6.89, 6.36, 17.83], [3.31, 6.36, 18.49], [7.02, 1.56, 19.01], [4.44, 4.14, 19.08], [2.39, 0.31, 19.27], [1.99, 3.78, 19.81], [8.92, 6.9, 20.81], [5.74, 4.89, 21.0], [3.99, 0.92, 21.0], [7.17, 2.94, 21.19], [3.74, 7.74, 22.19], [4.14, 4.27, 22.73], [2.69, 0.18, 22.91], [8.77, 5.53, 22.98], [1.56, 2.39, 23.5], [5.18, 2.39, 24.21], [4.89, 5.8, 24.65], [6.16, 0.08, 24.85], [7.49, 4.3, 24.76], [7.26, 7.58, 25.67], [3.14, 2.58, 26.27], [7.47, 0.83, 26.82], [8.95, 4.63, 26.67], [5.23, 6.77, 27.02], [5.27, 3.79, 26.91], [6.24, 0.27, 28.74], [7.38, 3.96, 28.29], [4.05, 1.67, 28.5], [7.66, 6.63, 28.38], [6.15, 2.87, 48.66], [1.96, 4.19, 47.32], [5.54, 4.19, 47.59], [7.43, 5.03, 47.58], [9.59, 5.99, 47.58], [6.15, 2.87, 46.25], [1.96, 4.19, 45.51], [6.15, 2.87, 44.38], [8.51, 5.51, 44.28], [3.16, 6.32, 44.33], [6.7, 4.71, 44.33], [1.96, 4.19, 43.13], [6.15, 2.87, 42.42], [1.96, 4.19, 41.23], [5.54, 4.19, 41.23], [7.38, 5.0, 41.23], [9.65, 6.03, 41.23], [6.15, 2.87, 40.03], [1.96, 4.19, 39.32], [6.15, 2.87, 38.13], [8.51, 5.51, 38.13], [3.19, 6.32, 38.13], [6.68, 4.7, 38.13], [1.96, 4.19, 36.93], [6.15, 2.87, 36.22], [1.96, 4.19, 35.01], [5.54, 4.19, 35.09], [7.36, 5.0, 35.03], [9.67, 6.03, 35.02], [6.16, 2.87, 33.85], [1.95, 4.18, 33.12], [6.16, 2.86, 32.05], [8.52, 5.49, 31.82], [3.23, 6.34, 31.79], [6.64, 4.67, 31.77], [2.01, 4.2, 30.72], [4.93, 5.51, 48.66], [7.9, 6.83, 47.32], [4.32, 6.83, 47.59], [6.21, 7.68, 47.58], [4.87, 0.7, 47.58], [4.93, 5.51, 46.25], [7.9, 6.83, 45.51], [4.93, 5.51, 44.38], [3.79, 0.22, 44.28], [5.61, 1.03, 44.33], [5.48, 7.35, 44.33], [7.9, 6.84, 43.13], [4.93, 5.51, 42.42], [7.9, 6.83, 41.23], [4.32, 6.83, 41.23], [6.16, 7.64, 41.23], [4.93, 0.74, 41.23], [4.93, 5.51, 40.03], [7.9, 6.83, 39.32], [4.93, 5.51, 38.13], [3.79, 0.22, 38.13], [5.63, 1.03, 38.13], [5.46, 7.35, 38.13], [7.9, 6.84, 36.93], [4.93, 5.51, 36.22], [7.9, 6.83, 35.01], [4.31, 6.83, 35.08], [6.14, 7.64, 35.01], [4.94, 0.74, 35.01], [4.93, 5.51, 33.85], [7.9, 6.82, 33.11], [4.93, 5.51, 32.05], [3.78, 0.22, 31.83], [5.65, 1.06, 31.83], [5.41, 7.31, 31.76], [7.88, 6.82, 30.73], [0.21, 0.22, 48.66], [3.18, 1.54, 47.32], [6.76, 1.54, 47.59], [1.49, 2.39, 47.58], [3.65, 3.35, 47.58], [0.21, 0.22, 46.25], [3.18, 1.54, 45.51], [0.21, 0.22, 44.38], [2.57, 2.87, 44.28], [4.39, 3.67, 44.33], [7.92, 2.06, 44.33], [3.18, 1.55, 43.13], [0.21, 0.22, 42.42], [3.18, 1.54, 41.23], [6.76, 1.55, 41.23], [1.44, 2.36, 41.23], [3.71, 3.38, 41.23], [0.21, 0.22, 40.03], [3.18, 1.55, 39.32], [0.21, 0.22, 38.13], [2.57, 2.87, 38.13], [4.41, 3.68, 38.13], [7.9, 2.06, 38.13], [3.18, 1.55, 36.93], [0.21, 0.22, 36.22], [3.18, 1.54, 35.01], [6.77, 1.54, 35.08], [1.42, 2.35, 35.02], [3.73, 3.38, 35.01], [0.22, 0.23, 33.84], [3.16, 1.54, 33.09], [0.2, 0.22, 32.01], [2.58, 2.87, 31.79], [4.47, 3.7, 31.76], [7.84, 2.02, 31.75], [3.19, 1.53, 30.68]], "relaxed_positions_A": [[4.04, 6.66, 8.03], [0.71, 1.5, 8.35], [4.01, 4.01, 7.91], [2.59, 0.18, 7.34], [1.89, 3.82, 9.41], [8.77, 6.75, 9.27], [5.47, 4.71, 9.66], [3.81, 0.77, 9.34], [6.84, 2.76, 10.23], [3.54, 7.65, 10.77], [3.93, 4.34, 11.51], [2.56, 0.07, 11.36], [8.42, 5.85, 11.7], [1.86, 2.37, 12.3], [5.14, 2.39, 12.82], [5.19, 5.53, 13.34], [6.27, 0.18, 13.41], [7.72, 4.27, 13.59], [7.32, 7.74, 14.13], [3.59, 2.94, 15.14], [0.41, 0.92, 15.32], [2.16, 4.89, 15.32], [5.34, 6.9, 15.51], [5.58, 3.78, 16.51], [5.97, 0.31, 17.05], [8.02, 4.14, 17.24], [3.44, 1.56, 17.31], [6.89, 6.36, 17.83], [3.31, 6.36, 18.49], [7.02, 1.56, 19.01], [4.44, 4.14, 19.08], [2.39, 0.31, 19.27], [1.99, 3.78, 19.81], [8.92, 6.9, 20.81], [5.74, 4.89, 21.0], [3.99, 0.92, 21.0], [7.17, 2.94, 21.19], [3.74, 7.74, 22.19], [4.14, 4.27, 22.73], [2.69, 0.18, 22.91], [8.77, 5.53, 22.98], [1.56, 2.39, 23.5], [5.16, 2.4, 24.26], [4.97, 5.71, 24.68], [6.22, 0.14, 24.96], [7.58, 4.3, 24.8], [7.27, 7.55, 25.58], [3.17, 2.56, 26.35], [7.56, 0.86, 26.91], [9.04, 4.63, 26.72], [5.27, 6.76, 27.02], [5.33, 3.72, 26.92], [6.34, 0.2, 28.87], [7.41, 3.97, 28.31], [4.2, 1.65, 28.54], [7.67, 6.67, 28.31], [6.1, 2.89, 48.58], [1.91, 4.21, 47.24], [5.49, 4.21, 47.51], [7.38, 5.06, 47.51], [9.55, 6.01, 47.51], [6.1, 2.89, 46.17], [1.91, 4.21, 45.43], [6.1, 2.89, 44.3], [8.46, 5.54, 44.21], [3.12, 6.34, 44.25], [6.65, 4.73, 44.25], [1.91, 4.22, 43.06], [6.1, 2.89, 42.35], [1.91, 4.21, 41.15], [5.49, 4.21, 41.15], [7.33, 5.02, 41.15], [9.6, 6.05, 41.15], [6.11, 2.89, 39.96], [1.91, 4.21, 39.25], [6.1, 2.89, 38.05], [8.46, 5.54, 38.05], [3.14, 6.35, 38.05], [6.63, 4.73, 38.05], [1.91, 4.22, 36.86], [6.1, 2.89, 36.15], [1.92, 4.21, 34.93], [5.51, 4.22, 35.01], [7.32, 5.03, 34.97], [9.63, 6.05, 34.94], [6.12, 2.91, 33.78], [1.9, 4.2, 33.06], [6.11, 2.9, 31.97], [8.48, 5.52, 31.75], [3.17, 6.35, 31.76], [6.59, 4.7, 31.71], [1.97, 4.23, 30.65], [4.88, 5.54, 48.58], [7.85, 6.86, 47.24], [4.27, 6.86, 47.51], [6.16, 7.7, 47.51], [4.83, 0.73, 47.51], [4.88, 5.54, 46.17], [7.85, 6.86, 45.43], [4.88, 5.54, 44.3], [3.74, 0.25, 44.21], [5.56, 1.05, 44.25], [5.43, 7.37, 44.25], [7.86, 6.86, 43.06], [4.88, 5.54, 42.35], [7.85, 6.86, 41.15], [4.27, 6.86, 41.15], [6.11, 7.67, 41.15], [4.88, 0.76, 41.15], [4.88, 5.54, 39.96], [7.85, 6.86, 39.25], [4.88, 5.54, 38.05], [3.74, 0.25, 38.05], [5.58, 1.06, 38.05], [5.41, 7.37, 38.05], [7.86, 6.86, 36.86], [4.88, 5.54, 36.15], [7.86, 6.87, 34.92], [4.27, 6.87, 34.97], [6.09, 7.67, 34.96], [4.9, 0.77, 34.94], [4.9, 5.53, 33.77], [7.85, 6.85, 33.05], [4.89, 5.54, 31.96], [3.73, 0.25, 31.76], [5.58, 1.11, 31.81], [5.35, 7.33, 31.69], [7.84, 6.86, 30.67], [0.16, 0.25, 48.58], [3.13, 1.57, 47.24], [6.71, 1.57, 47.51], [1.44, 2.41, 47.51], [3.61, 3.37, 47.51], [0.16, 0.25, 46.17], [3.13, 1.57, 45.43], [0.16, 0.25, 44.3], [2.52, 2.89, 44.21], [4.34, 3.7, 44.25], [7.87, 2.09, 44.25], [3.14, 1.57, 43.06], [0.16, 0.25, 42.35], [3.13, 1.57, 41.15], [6.72, 1.57, 41.15], [1.39, 2.38, 41.15], [3.66, 3.41, 41.15], [0.16, 0.25, 39.96], [3.13, 1.57, 39.25], [0.16, 0.25, 38.05], [2.52, 2.89, 38.05], [4.36, 3.7, 38.05], [7.85, 2.08, 38.05], [3.14, 1.57, 36.86], [0.16, 0.25, 36.15], [3.13, 1.58, 34.92], [6.72, 1.56, 34.98], [1.37, 2.38, 34.97], [3.69, 3.41, 34.95], [0.17, 0.25, 33.74], [3.11, 1.57, 33.03], [0.13, 0.25, 31.86], [2.51, 2.89, 31.72], [4.42, 3.73, 31.7], [7.79, 2.07, 31.7], [3.14, 1.56, 30.62]], "largest_force_eV_per_A": 0.197}, "notes_on_the_results": {"warnings": ["The slab of GeO₂ carries a field, by which its levels are put 0.13 eV lower at the interface than in its middle. The values are less sure for that.", "In r²SCAN's narrower gaps the two crystals' bands overlap, so charge that passes between them may make the offsets too small.", "The joined cell has rearranged, moving an atom of Ag in Ag₃AsSe₃ by 1.2 Å, and another search could end elsewhere."]}, "run_times": ["structure search with the learned potential PET-MAD and D3 (164 atoms): 765 s on 16 vCPUs (AMD EPYC).", "r²SCAN+rVV10 potentials and edges of a bulk crystal in our DFT code, 2 runs (6 to 14 atoms): 4 to 8 s each on 16 vCPUs (AMD EPYC).", "HSE06 band edges of a bulk crystal in our DFT code, 2 runs (6 to 14 atoms): 5 to 40 s each on 16 vCPUs (AMD EPYC).", "r²SCAN+rVV10 relaxation of a slab in our DFT code, 3 runs (56 to 164 atoms): 94 to 1,361 s each on 16 vCPUs (AMD EPYC, Intel Xeon).", "r²SCAN+rVV10 single point of a slab in our DFT code, 3 runs (56 to 164 atoms): 74 to 467 s each on 16 vCPUs (AMD EPYC, Intel Xeon)."]}